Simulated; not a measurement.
{"formula": "Mg2NbRh3", "space_group": "P-3m1", "property": "Bader charges", "method": {"name": "r²SCAN, with Bader's analysis of the density", "program": "our DFT code", "known_error": "In our tests on over 100 crystals, our DFT code's and VASP's mean charges of an element differed by 0.01 e in the median, and by about 0.3 e at most, in perchlorates, where our DFT code's match a calculation with all the electrons."}, "notes": ["Sites are numbered by element in the order of the structure's list, and are given only where an element's atoms differ by 0.05 e or more.", "A Bader charge is not an oxidation state: in a salt it's usually smaller, and in an alloy it also counts how the atoms share the space.", "Our own script averages the atoms' charges, and gives any maximum of the density on a bond between two like atoms of a non-metal or metalloid to those atoms.", "Electrons between the atoms, as in an electride, count as an atom's unless the density has a maximum there."], "values": {"mean_charges_e": {"Mg": 1.59, "Nb": 1.31, "Rh": -1.5}, "charges_of_unlike_sites_e": {"Rh1": -1.64, "Rh2": -1.43}, "mean_basin_volumes_Å3": {"Mg": 5.1, "Nb": 13.3, "Rh": 22.3}}, "structure": {"cell": {"a": 4.4, "c": 5.39}, "sites": [["Mg", "2d", "1/3", "2/3", 0.3465], ["Nb", "1a", 0, 0, 0], ["Rh", "1b", 0, 0, 0.5], ["Rh", "2d", "1/3", "2/3", 0.8468]], "relaxed_in": "r²SCAN", "starting_structure": "a guess, made by putting other elements into another crystal's structure, and relaxing or resizing it with learned potentials"}, "ground_state": {"method": "r²SCAN", "program": "our DFT code", "energy_above_hull_meV_per_atom": 0, "magnetic_order": "none"}, "run_times": {"this_property": ["Our DFT code, r²SCAN single point with Bader charges (6 atoms, 972 k-points): 14 s on 4 vCPUs (AMD EPYC)."]}}